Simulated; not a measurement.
{"formula": "FrK2Ag3Bi2", "space_group": "R-3m", "property": "orbital make-up of the electronic states", "method": {"name": "r²SCAN+rVV10, with Löwdin's projections of the states", "program": "our DFT code", "known_error": "In our tests on 61 crystals, our DFT code and VASP agreed within 0.05 eV on a centre and 1 point on a share nine times in ten, but another choice of orbitals often changes a share by 10 to 60% of itself, and typically moves a centre by 0.1 eV, or by 0.3 for an early metal's d and 0.7 for a metal's p."}, "notes": ["Our DFT code projects the states on free atoms' orbitals, made orthogonal by Löwdin's method, and our own script averages over energy, so counts and shares are approximate.", "A shell's centre is the mean energy of the middle 80% of its filled states, over all its element's atoms, and its marks are the means around their 10% and 90% points. Its count includes its share of the bonds, so a formally empty shell has one too.", "Energies are from the valence-band top, and states are counted down to −12 eV, or −17 for K 3p, Bi 6s and Bi 6p. A shell may have gaps between its marks, so its centre is a mean and needn't be a level. Weight in a distant band can pull a mark far out, and the centre too.", "The shares of the highest filled and the lowest empty state are means over any states that are degenerate with them. Those within 0.3 eV can differ, since a flatter band nearby can outweigh that state.", "These states are calculated without spin–orbit coupling, which would split Bi 6p.", "The remaining notes are on the crystal's structure and ground state.", "Nearly all the compounds of Fr from which the hull is built are copies of like elements' compounds, so a missing competing phase is likelier than usual.", "The gap in r²SCAN+rVV10 is typically 20 to 30% too narrow, by our tests.", "With spin–orbit coupling a gap in r²SCAN+rVV10 is usually too narrow, so it needn't be nearer the real one than the gap without."], "caution": "Some of these results are doubtful; see the notes after them.", "values": {"filled_shells": {"K 3p": {"electrons_per_atom": 6.0, "centre_eV": -14.58, "lower_mark_eV": -14.7, "upper_mark_eV": -14.5}, "Ag 4d": {"electrons_per_atom": 9.9, "centre_eV": -3.94, "lower_mark_eV": -4.5, "upper_mark_eV": -3.3}, "Bi 6s": {"electrons_per_atom": 1.8, "centre_eV": -10.1, "lower_mark_eV": -10.4, "upper_mark_eV": -6.9}, "Bi 6p": {"electrons_per_atom": 4.3, "centre_eV": -1.12, "lower_mark_eV": -3.8, "upper_mark_eV": -0.3}}, "shares_within_0.3_eV_of_the_valence_band_top_percent": {"Bi 6p": 80, "Ag 4d": 8, "the rest": 11}, "shares_within_0.3_eV_of_the_conduction_band_bottom_percent": {"Bi 6p": 9, "Bi 6s": 3, "Ag 4d": 1, "the rest": 87}, "shares_of_the_highest_filled_state_percent": {"Bi 6p": 88, "Ag 4d": 6, "the rest": 6}, "shares_of_the_lowest_empty_state_percent": {"Bi 6p": 9, "Bi 6s": 5, "the rest": 86}}, "structure": {"cell": {"a": 6.287, "c": 23.369}, "sites": [["Fr", "3a", 0, 0, 0], ["K", "6c", 0, 0, 0.4167], ["Ag", "9d", 0.5, 0, 0.5], ["Bi", "6c", 0, 0, 0.2572]], "relaxed_in": "r²SCAN+rVV10", "starting_structure": "a guess, made by putting other elements into another crystal's structure, with its cell estimated from like compounds, by learned potentials and a fit to DFT's volumes"}, "ground_state": {"method": "r²SCAN+rVV10", "program": "our DFT code", "energy_above_hull_meV_per_atom": 0, "magnetic_order": "none"}, "notes_on_the_results": {"notes": ["The highest energy at which K 3p holds most of the states is −14.50 eV, and the next band begins 4.00 eV above that.", "The rest of the states lies in shells that aren't named, such as most elements' outer s, or in no orbital, as between the atoms. At the conduction-band bottom it is so large that the named shells are a poor description. Most metals' empty p shells aren't projected on, so their neighbours' counts and shares take in part of that weight."]}, "run_times": {"this_property": ["Our DFT code, r²SCAN+rVV10 single point with density of states (8 atoms, 5×5×5 k-mesh, 11×11×11 k-mesh for the density of states): 17 s on 16 vCPUs (AMD EPYC)."]}}